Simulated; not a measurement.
{"material": "Fm-3m Pt(110) on Ia-3 Sc₂O₃(110)", "family": "metals on semiconductors and insulators", "design": {"substrate": "Sc2O3", "film": "Pt", "fit": 1}, "method": "One abrupt interface between two stoichiometric slabs in vacuum, at 0 K, with the film strained to the substrate. Indices are on the axes of each space group's standard setting. Each crystal was relaxed beforehand in r²SCAN+rVV10 in VASP. The learned potential PET-MAD ranked its faces and endings, and with D3 chose the arrangement, and but for magnetic metals and some other magnets set the film's thinning and inner displacements and each slab's far face, which DFT holds as they are. r²SCAN+rVV10 in our DFT code (PAW, 480 eV, dipole correction) relaxed up to 6 Å on each side of the interface, and the same atoms of each slab alone, for up to three pairs of endings. The values are those of the pair with the highest work of separation less the cost of its two cuts, which is the potential's less what the bare slabs gain in DFT. Band edges are those of the unstrained bulk crystals in HSE06, plus any spin–orbit shift from r²SCAN in VASP, lined up by the atoms' potentials in each slab's middle, and followed to the interface along any field there.", "check_against_measurements": {"summary": "The barriers were compared with published measurements on 249 pairs, whatever face was measured and with a pair's two barriers related by its measured gap, and were 0.45 eV off for electrons and 0.53 for holes (root mean square), with the largest misses on wide gaps. Their differences between two substrates under one metal beat predicting none, though for electrons only narrowly without the gaps of over 5 eV, but those between two metals on one substrate didn't: they were 0.44 eV off against 0.38, though 70% of those measured at 0.2 eV or more had the right sign. The works were compared with those of 62 pairs, mostly from liquid drops on ceramics or glass and then raised by 28% (the median by which the solid metals' calculated surface energies exceed their liquids' measured surface tensions), and were 0.76 J/m² too high on average, most of all on nitrides, SiC and diamond, and their differences were worse than predicting none (1.04 against 0.54 J/m²). The dipole is unchecked. Where two metals' barriers were calculated to differ by 0.65 eV or more, the measured difference was typically a third of that, so a ranking of metals is the calculation's, and may not hold in real contacts. The 25 electron barriers that were calculated at 0.6 eV or less, with 1.5 eV or more for holes, were 0.5 eV too low on average. About a fifth of the library was added after this comparison: most of its magnets, ordered alloys and semimetals, every crystal of over 24 atoms, and those with Pr, Nd or a noble gas. Eleven electron barriers with those metals, seven of them Cr's, were then 0.77 eV off, or 0.43 without Cr on BN, which was 2.2 eV too low. Three more were stopped unfinished.", "properties": {"electron barrier": {"bar": "missed, with an error in a change of substrate of 0.63 eV, against a bar of 0.40 and 1.31 for predicting no change", "least_change_taken_as_resolved": "0.65 eV"}, "hole barrier": {"bar": "missed, with an error in a change of substrate of 0.80 eV, against a bar of 0.40 and 1.71 for predicting no change", "least_change_taken_as_resolved": "0.8 eV"}}, "failed": {"a barrier's change between two metals on one substrate": "an error of 0.44 eV, against a bar of 0.40 and 0.38 for predicting no change", "work of separation": "an error in a change of 1.04 J/m², against a bar of 0.45 and 0.54 for predicting no change"}}, "known_limit": "Against measurements of liquid metals on crystals with a gap, this method's works of separation did worse than predicting no change. They are those of ideal, clean faces, and can be many times the measured ones, above all on diamond, SiC and nitrides.", "warnings": ["Only those faces of Sc₂O₃ that have small cells were tried, so it may have one of lower energy.", "Nothing tests how far the two crystals would react in time, or whether this interface could be grown. Other faces, endings or oxygen contents can give very different values."], "substrate": {"formula": "Sc2O3", "space_group": "Ia-3", "lattice_lengths_A": [9.841, 9.841, 9.841], "face": "(110)", "cells_in_the_ending": 1, "outer_planes_before_relaxing": "Sc₃O₃, ScO₃ at 0.4 Å, ScO₃ at 1.8 Å, Sc₃O₂ at 2.1 Å", "on_the_relaxed_bare_face": "each element's outermost atom lies at a depth of 0.0 Å for O and 0.1 Å for Sc", "hse06_gap_eV": 5.69, "r2scan_rvv10_gap_without_spin_orbit_coupling_eV": 4.42, "spin_orbit_coupling_included": false, "bare_ionisation_energy_eV": 6.5, "bare_electron_affinity_eV": 0.82}, "film": {"formula": "Pt", "space_group": "Fm-3m", "lattice_lengths_A": [3.935, 3.935, 3.935], "face": "(110)", "cells_in_the_ending": 1, "outer_planes_before_relaxing": "Pt, Pt at 1.4 Å, Pt at 2.8 Å", "note": "The lattice lengths are the unstrained crystal's, and the bare levels the strained film's.", "bare_work_function_eV": 5.42}, "fit": "6 cells of Pt(110) on 1 of Sc₂O₃(110), with [1-10] along [1-1-1], in 68.5 Å² and 174 atoms; the film is strained by +2.1% and +2.1% in the plane and −2.0% along its normal", "values": {"electron_barrier_eV": 2.6, "hole_barrier_eV": 3.09, "work_of_separation_J_per_m2": 1.66, "shortest_distance_across_A": 2.1, "interface_dipole_eV": 2.01}, "standard_errors": {}, "definitions": {"electron_barrier_eV": "The substrate's conduction edge less the Fermi level.", "hole_barrier_eV": "The Fermi level less the substrate's valence edge.", "work_of_separation_J_per_m2": "The energy to part the interface into two relaxed slabs, with the film still strained.", "shortest_distance_across_A": "The shortest distance between an atom of the substrate and one of the film.", "interface_dipole_eV": "How far joining raises the film's levels against the substrate's, from where a common vacuum level puts them."}, "search": ["the learned potential PET-MAD, with D3's dispersion, relaxed 32 placings of 2 pairs of endings, and has a work of separation of 1.79 J/m² for this one", "Sc₂O₃ ends, before relaxing and in one cell of its face, in Sc₃O₃, ScO₃ at 0.4 Å, ScO₃ at 1.8 Å, Sc₃O₂ at 2.1 Å"], "other_endings": ["in the same DFT with Sc₂O₃ ending in ScO₃, Sc₃O₂ at 0.4 Å, O at 0.6 Å, Sc₃O₃ at 2.0 Å, which ranks 0.09 J/m² behind: electron barrier 2.65 eV, hole barrier 3.03 eV, dipole +1.80 eV and work of separation 1.58 J/m², with a bare ionisation energy of 6.65 eV for Sc₂O₃ and Pt–O nearest across (its joined cell's furthest atom, of Pt, moved 0.38 Å)"], "bonding": "shortest distance across 2.10 Å (Pt–O, the film's atom first); contacts within 1.17 times their covalent radii and 0.7 Å of both atoms' shortest: Pt–O 7.3 per nm² at 2.10–2.21 Å, Pt–Sc 8.8 per nm² at 2.69–3.41 Å", "structure": {"cell_A": [[8.523, 0.0, 0.0], [-2.841, 8.035, 0.0], [0.0, 0.0, 46.08]], "symbols": "O Sc O O Sc Sc O Sc O O Sc O O O Sc Sc O O O Sc O Sc O O Sc Sc O Sc O O Sc O O O Sc Sc O O O Sc O Sc O O Sc Sc O Sc O O Sc O O O Sc Sc O O O Sc O Sc O O Sc Sc O Sc O O Sc O O O Sc Sc O O O Sc O Sc O O Sc Sc O Sc O O Sc O O O Sc Sc O O O Sc O Sc O O Sc Sc O Sc O O Sc O O O Sc Sc O O O Sc Pt Pt Pt Pt Pt Pt Pt Pt Pt Pt Pt Pt Pt Pt Pt Pt Pt Pt Pt Pt Pt Pt Pt Pt Pt Pt Pt Pt Pt Pt Pt Pt Pt Pt Pt Pt Pt Pt Pt Pt Pt Pt Pt Pt Pt Pt Pt Pt Pt Pt Pt Pt Pt Pt", "substrate_atoms": 120, "positions_from_the_learned_potential_A": [[5.07, 3.94, 7.04], [1.15, 2.23, 7.3], [7.68, 1.97, 7.12], [2.6, 6.44, 7.26], [1.4, 8.0, 7.48], [7.05, 4.0, 7.47], [3.16, 1.71, 7.28], [4.49, 5.79, 7.63], [-1.93, 6.01, 7.63], [0.7, 4.11, 7.61], [4.39, 2.84, 8.64], [0.42, 7.02, 8.87], [0.93, 1.19, 8.95], [5.23, 0.88, 8.93], [7.3, 1.27, 9.03], [1.64, 5.3, 8.95], [4.75, 7.26, 9.19], [6.46, 3.25, 9.23], [3.64, 4.73, 9.18], [-1.66, 7.12, 9.28], [0.83, 4.02, 10.44], [4.04, 0.14, 10.57], [3.5, 2.23, 10.51], [6.35, 5.68, 10.72], [1.42, 2.01, 10.81], [4.25, 6.02, 10.79], [2.17, 6.35, 10.83], [-1.21, 3.86, 11.03], [7.85, 1.78, 11.04], [-0.8, 8.02, 11.11], [1.62, 4.88, 12.26], [4.86, 7.31, 12.34], [4.86, 0.72, 12.35], [3.78, 4.79, 12.42], [4.06, 2.73, 12.51], [-1.62, 6.74, 12.51], [6.09, 3.15, 12.6], [1.9, 2.82, 12.66], [-0.41, 5.01, 12.67], [6.9, 1.15, 12.75], [-0.67, 7.93, 13.92], [4.06, 6.17, 14.0], [1.9, 5.99, 14.0], [-0.41, 2.16, 14.17], [-1.42, 4.02, 14.25], [4.26, 0.0, 14.25], [6.09, 5.88, 14.32], [1.62, 1.87, 14.49], [3.78, 2.05, 14.49], [6.35, 0.1, 14.57], [-1.22, 6.89, 15.74], [6.09, 3.02, 15.82], [3.78, 5.22, 15.83], [-0.41, 4.89, 15.89], [1.62, 5.31, 15.98], [7.31, 1.29, 15.98], [1.9, 3.25, 16.07], [0.82, 7.31, 16.14], [0.82, 0.73, 16.15], [4.06, 3.16, 16.23], [3.66, 8.03, 17.4], [6.9, 4.16, 17.48], [-2.17, 6.26, 17.48], [3.51, 1.68, 17.65], [4.26, 6.03, 17.72], [1.42, 2.01, 17.72], [-0.67, 2.34, 17.8], [1.62, 7.89, 17.97], [2.17, 5.8, 17.97], [4.86, 4.02, 18.05], [7.31, 0.86, 19.22], [2.02, 3.29, 19.3], [-0.82, 4.74, 19.31], [0.94, 0.77, 19.37], [-1.62, 6.74, 19.46], [4.06, 2.73, 19.46], [0.41, 7.17, 19.55], [4.74, 6.84, 19.62], [5.27, 1.0, 19.63], [1.22, 5.17, 19.71], [5.01, 3.92, 20.88], [1.22, 2.15, 20.96], [7.58, 1.97, 20.96], [2.43, 6.17, 21.13], [4.26, 0.0, 21.2], [-1.42, 4.02, 21.2], [3.25, 1.86, 21.28], [4.46, 5.88, 21.45], [-1.9, 6.07, 21.45], [0.67, 4.12, 21.53], [4.46, 2.88, 22.68], [0.4, 7.04, 22.78], [0.94, 1.19, 22.79], [5.27, 0.86, 22.85], [7.29, 1.28, 22.9], [1.64, 5.3, 22.91], [4.75, 7.27, 23.01], [6.5, 3.29, 23.09], [3.66, 4.75, 23.07], [-1.64, 7.17, 23.16], [0.84, 4.0, 24.35], [4.06, 0.11, 24.42], [3.47, 2.15, 24.37], [6.36, 5.7, 24.59], [1.39, 1.97, 24.68], [4.24, 6.03, 24.71], [2.16, 6.37, 24.71], [-1.23, 3.88, 24.92], [7.83, 1.8, 24.9], [-0.81, 8.0, 25.06], [1.67, 4.85, 26.07], [4.96, 7.37, 26.28], [4.93, 0.67, 26.27], [3.7, 4.64, 25.97], [3.97, 2.68, 26.29], [-1.61, 6.68, 26.33], [6.0, 3.14, 26.36], [1.91, 2.77, 26.53], [-0.38, 5.01, 26.54], [6.84, 1.22, 26.56], [5.25, 7.72, 39.04], [3.83, 5.71, 37.94], [2.4, 7.72, 36.43], [3.82, 5.71, 35.09], [5.24, 7.71, 33.76], [3.82, 5.73, 32.37], [5.21, 7.71, 30.97], [3.74, 5.59, 29.5], [5.12, 7.58, 28.39], [5.25, 3.7, 39.04], [3.83, 1.69, 37.94], [2.4, 3.7, 36.43], [3.82, 1.69, 35.09], [5.24, 3.7, 33.76], [3.83, 1.7, 32.4], [5.26, 3.74, 30.99], [3.87, 1.75, 29.64], [5.45, 3.72, 28.39], [2.41, 7.72, 39.04], [0.99, 5.71, 37.94], [-0.44, 7.72, 36.43], [0.98, 5.71, 35.09], [2.4, 7.71, 33.76], [0.98, 5.69, 32.39], [2.4, 7.69, 30.95], [1.0, 5.76, 29.63], [2.23, 7.76, 28.28], [2.41, 3.7, 39.04], [0.99, 1.69, 37.94], [-0.44, 3.7, 36.43], [0.98, 1.69, 35.09], [2.4, 3.7, 33.76], [0.97, 1.71, 32.4], [2.41, 3.71, 31.02], [0.86, 1.63, 29.63], [2.25, 3.52, 28.47], [-0.43, 7.72, 39.04], [-1.86, 5.71, 37.94], [5.24, 7.72, 36.43], [-1.86, 5.71, 35.09], [-0.45, 7.71, 33.76], [-1.87, 5.7, 32.41], [-0.44, 7.75, 31.13], [-1.83, 5.78, 29.69], [-0.45, 7.8, 28.49], [-0.43, 3.7, 39.04], [6.67, 1.69, 37.94], [5.24, 3.7, 36.43], [6.66, 1.69, 35.09], [-0.45, 3.7, 33.76], [6.65, 1.66, 32.38], [-0.44, 3.67, 31.01], [6.67, 1.68, 29.58], [-0.42, 3.89, 28.37]], "relaxed_positions_A": [[5.07, 3.94, 7.04], [1.15, 2.23, 7.3], [7.68, 1.97, 7.12], [2.6, 6.44, 7.26], [1.4, 8.0, 7.48], [7.05, 4.0, 7.47], [3.16, 1.71, 7.28], [4.49, 5.79, 7.63], [-1.93, 6.01, 7.63], [0.7, 4.11, 7.61], [4.39, 2.84, 8.64], [0.42, 7.02, 8.87], [0.93, 1.19, 8.95], [5.23, 0.88, 8.93], [7.3, 1.27, 9.03], [1.64, 5.3, 8.95], [4.75, 7.26, 9.19], [6.46, 3.25, 9.23], [3.64, 4.73, 9.18], [-1.66, 7.12, 9.28], [0.83, 4.02, 10.44], [4.04, 0.14, 10.57], [3.5, 2.23, 10.51], [6.35, 5.68, 10.72], [1.42, 2.01, 10.81], [4.25, 6.02, 10.79], [2.17, 6.35, 10.83], [-1.21, 3.86, 11.03], [7.85, 1.78, 11.04], [-0.8, 8.02, 11.11], [1.62, 4.88, 12.26], [4.86, 7.31, 12.34], [4.86, 0.72, 12.35], [3.78, 4.79, 12.42], [4.06, 2.73, 12.51], [-1.62, 6.74, 12.51], [6.09, 3.15, 12.6], [1.9, 2.82, 12.66], [-0.41, 5.01, 12.67], [6.9, 1.15, 12.75], [-0.67, 7.93, 13.92], [4.06, 6.17, 14.0], [1.9, 5.99, 14.0], [-0.41, 2.16, 14.17], [-1.42, 4.02, 14.25], [4.26, 0.0, 14.25], [6.09, 5.88, 14.32], [1.62, 1.87, 14.49], [3.78, 2.05, 14.49], [6.35, 0.1, 14.57], [-1.22, 6.89, 15.74], [6.09, 3.02, 15.82], [3.78, 5.22, 15.83], [-0.41, 4.89, 15.89], [1.62, 5.31, 15.98], [7.31, 1.29, 15.98], [1.9, 3.25, 16.07], [0.82, 7.31, 16.14], [0.82, 0.73, 16.15], [4.06, 3.16, 16.23], [3.66, 8.03, 17.4], [6.9, 4.16, 17.48], [-2.17, 6.26, 17.48], [3.51, 1.68, 17.65], [4.26, 6.03, 17.72], [1.42, 2.01, 17.72], [-0.67, 2.34, 17.8], [1.62, 7.89, 17.97], [2.17, 5.8, 17.97], [4.86, 4.02, 18.05], [7.31, 0.86, 19.22], [2.02, 3.29, 19.3], [-0.82, 4.74, 19.31], [0.94, 0.77, 19.37], [-1.62, 6.74, 19.46], [4.06, 2.73, 19.46], [0.41, 7.17, 19.55], [4.74, 6.84, 19.62], [5.27, 1.0, 19.63], [1.22, 5.17, 19.71], [5.01, 3.92, 20.88], [1.22, 2.15, 20.96], [7.58, 1.97, 20.96], [2.43, 6.17, 21.13], [4.26, 0.0, 21.2], [-1.42, 4.02, 21.2], [3.25, 1.86, 21.28], [4.46, 5.88, 21.45], [-1.9, 6.07, 21.45], [0.67, 4.12, 21.53], [4.46, 2.88, 22.69], [0.41, 7.05, 22.78], [0.94, 1.19, 22.79], [5.27, 0.86, 22.85], [7.29, 1.28, 22.92], [1.64, 5.31, 22.92], [4.75, 7.27, 23.02], [6.5, 3.3, 23.09], [3.66, 4.75, 23.07], [-1.64, 7.17, 23.17], [0.84, 4.01, 24.35], [4.06, 0.11, 24.42], [3.48, 2.15, 24.38], [6.36, 5.71, 24.59], [1.4, 1.98, 24.68], [4.24, 6.03, 24.72], [2.16, 6.37, 24.72], [-1.23, 3.88, 24.92], [7.83, 1.8, 24.91], [-0.81, 8.01, 25.05], [1.67, 4.86, 26.08], [4.96, 7.37, 26.27], [4.93, 0.67, 26.29], [3.69, 4.62, 25.96], [3.96, 2.67, 26.32], [-1.6, 6.69, 26.35], [5.99, 3.14, 26.35], [1.89, 2.78, 26.52], [-0.39, 5.0, 26.54], [6.84, 1.24, 26.59], [5.26, 7.71, 39.01], [3.84, 5.71, 37.91], [2.41, 7.72, 36.4], [3.83, 5.7, 35.06], [5.25, 7.71, 33.73], [3.83, 5.71, 32.35], [5.19, 7.68, 30.97], [3.72, 5.54, 29.52], [5.07, 7.53, 28.39], [5.26, 3.7, 39.01], [3.84, 1.69, 37.91], [2.41, 3.7, 36.4], [3.83, 1.69, 35.06], [5.25, 3.69, 33.73], [3.86, 1.71, 32.37], [5.28, 3.74, 30.98], [3.88, 1.77, 29.6], [5.45, 3.73, 28.39], [2.42, 7.71, 39.01], [0.99, 5.71, 37.91], [-0.43, 7.72, 36.4], [0.99, 5.7, 35.06], [2.4, 7.71, 33.73], [1.0, 5.69, 32.38], [2.4, 7.71, 30.95], [0.99, 5.74, 29.65], [2.25, 7.71, 28.25], [2.42, 3.7, 39.01], [0.99, 1.69, 37.91], [-0.43, 3.7, 36.4], [0.99, 1.69, 35.06], [2.4, 3.69, 33.73], [0.97, 1.7, 32.37], [2.39, 3.67, 31.02], [0.84, 1.56, 29.61], [2.2, 3.5, 28.47], [-0.42, 7.71, 39.01], [-1.85, 5.71, 37.91], [5.25, 7.72, 36.4], [-1.85, 5.7, 35.06], [-0.44, 7.71, 33.73], [-1.86, 5.71, 32.4], [-0.42, 7.76, 31.13], [-1.82, 5.81, 29.68], [-0.41, 7.78, 28.5], [-0.42, 3.7, 39.01], [6.68, 1.69, 37.91], [5.25, 3.7, 36.4], [6.67, 1.69, 35.06], [-0.44, 3.69, 33.73], [6.67, 1.67, 32.35], [-0.44, 3.68, 31.0], [6.66, 1.67, 29.55], [-0.43, 3.86, 28.36]], "largest_force_eV_per_A": 0.059}, "run_times": ["structure search with the learned potential PET-MAD and D3 (174 atoms): 389 s on 16 vCPUs (AMD EPYC).", "r²SCAN+rVV10 potentials and edges of a bulk crystal in our DFT code (40 atoms): 10 s on 16 vCPUs (Intel Xeon).", "HSE06 band edges of a bulk crystal in our DFT code (40 atoms): 41 s on 60 vCPUs (AMD EPYC).", "r²SCAN+rVV10 relaxation of a slab in our DFT code, 5 runs (54 to 174 atoms): 51 to 674 s each on 16 vCPUs (AMD EPYC).", "r²SCAN+rVV10 single point of a slab in our DFT code, 5 runs (54 to 174 atoms): 62 to 647 s each on 16 vCPUs (AMD EPYC)."]}